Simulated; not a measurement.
{"formula": "RaGdF5", "space_group": "C2/c", "property": "orbital make-up of the electronic states", "method": {"name": "r²SCAN, with Löwdin's projections of the states", "program": "our DFT code", "known_error": "In our tests on 61 crystals, our DFT code and VASP agreed within 0.05 eV on a centre and 1 point on a share nine times in ten, but another choice of orbitals often changes a share by 10 to 60% of itself, and typically moves a centre by 0.1 eV, or by 0.3 for an early metal's d and 0.7 for a metal's p."}, "notes": ["Our DFT code projects the states on free atoms' orbitals, made orthogonal by Löwdin's method, and our own script averages over energy, so counts and shares are approximate.", "A shell's centre is the mean energy of the middle 80% of its filled states, over all its element's atoms, and its marks are the means around their 10% and 90% points. Its count includes its share of the bonds, so a formally empty shell has one too.", "What a shell has below the lowest energy that is counted, as in the 2s bands of N, O and F, is left out, so its count can be short.", "r²SCAN puts Gd's filled 4f states about 3 eV too high, and its empty ones too low.", "Energies are from the valence-band top, and states are counted down to −12 eV. A shell may have gaps between its marks, so its centre is a mean and needn't be a level. Weight in a distant band can pull a mark far out, and the centre too.", "The shares of the highest filled and the lowest empty state are means over any states that are degenerate with them. Those within 0.3 eV can differ, since a flatter band nearby can outweigh that state.", "The rest of the states lies in shells that aren't named, such as most elements' outer s, or in no orbital, as between the atoms. Most metals' empty p shells aren't projected on, so their neighbours' counts and shares take in part of that weight.", "The empty d shell of Ra is projected on for the shares, and not for the counts.", "The d shells of Ra and Gd are wide enough to take in part of the neighbours' states, so their weight in the filled states can be too high.", "These states are calculated without spin–orbit coupling, which would split Gd 4f.", "The remaining notes are on the crystal's structure and ground state.", "Nearly all the compounds of Ra from which the hull is built are copies of like elements' compounds, so a missing competing phase is likelier than usual.", "The gap of a halide in r²SCAN is typically 25 to 35% too narrow, by our tests.", "With spin–orbit coupling a gap in r²SCAN is usually too narrow, so it needn't be nearer the real one than the gap without.", "r²SCAN can choose the wrong magnetic order, or give one to a crystal that really has none."], "caution": "The crystal's structure or ground state is in some doubt; see the notes after the results.", "structure": {"cell": {"a": 4.522, "b": 16.578, "c": 6.032, "beta": 92.45}, "sites": [["Ra", "4e", 0, 0.172, 0.25], ["Gd", "4e", 0, 0.4268, 0.25], ["F", "4e", 0, 0.8833, 0.25], ["F", "8f", 0.0118, 0.3173, 0.0138], ["F", "8f", 0.2247, 0.4659, 0.5909]], "relaxed_in": "r²SCAN", "starting_structure": "a guess, made by putting other elements into another crystal's structure, with its cell estimated from like compounds, by learned potentials and a fit to DFT's volumes"}, "values": {"filled_shells": {"Gd 5d": {"electrons_per_atom": 1.0, "centre_eV": -2.15, "lower_mark_eV": -3.1, "upper_mark_eV": -1.2}, "Gd 4f": {"electrons_per_atom": 7.1, "centre_eV": -0.68, "lower_mark_eV": -1.6, "upper_mark_eV": -0.2}, "F 2p": {"electrons_per_atom": 5.7, "centre_eV": -1.35, "lower_mark_eV": -2.4, "upper_mark_eV": -0.4}}, "shares_within_0.3_eV_of_the_valence_band_top_percent": {"F 2p": 51, "Gd 4f": 47, "the rest": 2}, "shares_within_0.3_eV_of_the_conduction_band_bottom_percent": {"Gd 4f": 98, "F 2p": 1}, "shares_of_the_highest_filled_state_percent": {"F 2p": 63, "Gd 4f": 36, "the rest": 1}, "shares_of_the_lowest_empty_state_percent": {"Gd 4f": 99, "the rest": 1}, "other_spins_edge_below_the_valence_band_top_eV": 0.3, "other_spins_edge_above_the_conduction_band_bottom_eV": 1.0, "top_and_bottom_have_opposite_spins": true}, "ground_state": {"method": "r²SCAN", "program": "our DFT code", "energy_above_hull_meV_per_atom": 0, "magnetic_order": "ferromagnetic", "kind_of_order_is_decided_in_this_method": false}, "notes_on_the_results": {"notes": ["The remaining notes are on the crystal's structure and ground state.", "The magnetic order is undecided, since the lowest states are too close to rank with confidence.", "The gap depends on the order: in r²SCAN and on the same k-points, another state, with opposed spins and no net moment, has a gap that is 0.08 eV wider."]}, "run_times": {"this_property": ["Our DFT code, r²SCAN single point with density of states, 2 runs (14 atoms, 144 k-points, 1,521-point k-mesh for the density of states, spin-polarised): 67 s to 2.9 min each on 16 vCPUs.", "Of these, the runs added for the analysis of the shells (methods run: r²SCAN) used 47 vCPU-minutes.", "Of these, the runs added for the analysis of the band edges (methods run: r²SCAN) used 18 vCPU-minutes.", "A calculation may also rest on runs that weren't added for it."]}}